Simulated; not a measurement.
{"formula": "ScRu2Si2", "space_group": "Pbcm", "property": "Bader charges", "method": {"name": "r²SCAN, with Bader's analysis of the density", "program": "our DFT code", "known_error": "In our tests on over 100 crystals, our DFT code's and VASP's mean charges of an element differed by 0.01 e in the median, and by about 0.3 e at most, in perchlorates, where our DFT code's match a calculation with all the electrons."}, "notes": ["Sites are numbered by element in the order of the structure's list, and are given only where an element's atoms differ by 0.05 e or more.", "A Bader charge is not an oxidation state: in a salt it's usually smaller, and in an alloy it also counts how the atoms share the space.", "Our own script averages the atoms' charges, and gives any maximum of the density on a bond between two like atoms of a non-metal or metalloid to those atoms.", "Electrons between the atoms, as in an electride, count as an atom's unless the density has a maximum there.", "The remaining notes are on the crystal's structure and ground state.", "r²SCAN can give a metal moments that are too large, or that the real one lacks, and can choose the wrong order."], "caution": "The crystal's structure or ground state is in some doubt; see the notes after the results.", "structure": {"cell": {"a": 7.642, "b": 7.327, "c": 5.22}, "sites": [["Sc", "4d", 0.2447, 0.0958, 0.25], ["Ru", "4c", 0.8854, 0.25, 0], ["Ru", "4d", 0.3834, 0.4886, 0.25], ["Si", "4c", 0.542, 0.25, 0], ["Si", "4d", 0.0816, 0.4484, 0.25]], "relaxed_in": "r²SCAN", "starting_structure": "a guess, made by putting other elements into another crystal's structure, and relaxing or resizing it with learned potentials"}, "values": {"mean_charges_e": {"Sc": 1.61, "Ru": -1.0, "Si": 0.19}, "charges_of_unlike_sites_e": {"Ru1": -0.69, "Ru2": -1.31, "Si1": 0.29, "Si2": 0.1}, "mean_basin_volumes_Å3": {"Sc": 10.2, "Ru": 18.3, "Si": 13.1}}, "ground_state": {"method": "r²SCAN", "program": "our DFT code", "energy_above_hull_meV_per_atom": 14, "magnetic_order": "antiferromagnetic"}, "notes_on_the_results": {"notes": ["The remaining notes are on the crystal's structure and ground state.", "The ground state leaves out spin–orbit coupling, which is strong on Ru, and can change or remove the moments, and with them the order and any gap."]}, "run_times": {"this_property": ["Our DFT code, r²SCAN single point with Bader charges (20 atoms, 300 k-points, spin-polarised): 1.7 min on 16 vCPUs (AMD EPYC)."]}}